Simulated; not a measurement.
{"material": "P4/mcc NbTe₄(110) on C2/c SrGa₄O₇(001)", "family": "metals on semiconductors and insulators", "design": {"substrate": "SrGa4O7", "film": "NbTe4", "fit": 1}, "method": "One abrupt interface between two stoichiometric slabs in vacuum, at 0 K, with the film strained to the substrate. Indices are on the axes of each space group's standard setting. Each crystal was relaxed beforehand in r²SCAN+rVV10 in VASP. The learned potential PET-MAD ranked its faces and endings, and with D3 chose the arrangement, and but for magnetic metals and some other magnets set the film's thinning and inner displacements and each slab's far face, which DFT holds as they are. r²SCAN+rVV10 in our DFT code (PAW, 480 eV, dipole correction) relaxed up to 6 Å on each side of the interface, and the same atoms of each slab alone, for up to three pairs of endings. The values are those of the pair with the highest work of separation less the cost of its two cuts, which is the potential's less what the bare slabs gain in DFT. Band edges are those of the unstrained bulk crystals in HSE06, plus any spin–orbit shift from r²SCAN in VASP, lined up by the atoms' potentials in each slab's middle, and followed to the interface along any field there.", "check_against_measurements": {"summary": "The barriers were compared with published measurements on 249 pairs, whatever face was measured and with a pair's two barriers related by its measured gap, and were 0.45 eV off for electrons and 0.53 for holes (root mean square), with the largest misses on wide gaps. Their differences between two substrates under one metal beat predicting none, though for electrons only narrowly without the gaps of over 5 eV, but those between two metals on one substrate didn't: they were 0.44 eV off against 0.38, though 70% of those measured at 0.2 eV or more had the right sign. The works were compared with those of 62 pairs, mostly from liquid drops on ceramics or glass and then raised by 28% (the median by which the solid metals' calculated surface energies exceed their liquids' measured surface tensions), and were 0.76 J/m² too high on average, most of all on nitrides, SiC and diamond, and their differences were worse than predicting none (1.04 against 0.54 J/m²). The dipole is unchecked. Where two metals' barriers were calculated to differ by 0.65 eV or more, the measured difference was typically a third of that, so a ranking of metals is the calculation's, and may not hold in real contacts. The 25 electron barriers that were calculated at 0.6 eV or less, with 1.5 eV or more for holes, were 0.5 eV too low on average. About a fifth of the library was added after this comparison: most of its magnets, ordered alloys and semimetals, every crystal of over 24 atoms, and those with Pr, Nd or a noble gas. Eleven electron barriers with those metals, seven of them Cr's, were then 0.77 eV off, or 0.43 without Cr on BN, which was 2.2 eV too low. Three more were stopped unfinished.", "properties": {"electron barrier": {"bar": "missed, with an error in a change of substrate of 0.63 eV, against a bar of 0.40 and 1.31 for predicting no change", "least_change_taken_as_resolved": "0.65 eV"}, "hole barrier": {"bar": "missed, with an error in a change of substrate of 0.80 eV, against a bar of 0.40 and 1.71 for predicting no change", "least_change_taken_as_resolved": "0.8 eV"}}, "failed": {"a barrier's change between two metals on one substrate": "an error of 0.44 eV, against a bar of 0.40 and 0.38 for predicting no change", "work of separation": "an error in a change of 1.04 J/m², against a bar of 0.45 and 0.54 for predicting no change"}}, "known_limit": "Against measurements of liquid metals on crystals with a gap, this method's works of separation did worse than predicting no change. They are those of ideal, clean faces, and can be many times the measured ones, above all on diamond, SiC and nitrides.", "warnings": ["Nothing tests how far the two crystals would react in time, or whether this interface could be grown. Other faces, endings or oxygen contents can give very different values."], "caution": "Some of these results are doubtful; see the notes after them.", "substrate": {"formula": "SrGa4O7", "space_group": "C2/c", "lattice_lengths_A": [13.459, 9.214, 5.705], "face": "(001)", "cells_in_the_ending": 1, "outer_planes_before_relaxing": "O₂, O at 0.5 Å, SrGa₂O at 1.0 Å, Ga₂ at 1.2 Å", "on_the_relaxed_bare_face": "each element's outermost atom lies at a depth of 0.0 Å for O, 0.6 Å for Sr and 0.7 Å for Ga", "hse06_gap_eV": 4.37, "r2scan_rvv10_gap_without_spin_orbit_coupling_eV": 3.16, "spin_orbit_coupling_included": true, "bare_ionisation_energy_eV": 7.97, "bare_electron_affinity_eV": 3.59}, "film": {"formula": "NbTe4", "space_group": "P4/mcc", "lattice_lengths_A": [6.55, 6.55, 6.895], "face": "(110)", "cells_in_the_ending": 1, "outer_planes_before_relaxing": "Te₂, Te₂ at 1.3 Å, Nb₂ at 2.2 Å", "on_the_relaxed_bare_face": "each element's outermost atom lies at a depth of 0.0 Å for Te and 2.2 Å for Nb", "note": "The lattice lengths are the unstrained crystal's, and the bare levels the strained film's.", "bare_work_function_eV": 3.97}, "fit": "2 cells of NbTe₄(110) on 2 of SrGa₄O₇(001), with [1-10] along [010], in 124.0 Å² and 228 atoms; the film is strained by −0.5% and −2.4% in the plane and +0.8% along its normal", "values": {"electron_barrier_eV": 1.32, "hole_barrier_eV": 3.06, "work_of_separation_J_per_m2": 0.45, "shortest_distance_across_A": 2.01, "interface_dipole_eV": -0.94}, "standard_errors": {}, "definitions": {"electron_barrier_eV": "The substrate's conduction edge less the Fermi level.", "hole_barrier_eV": "The Fermi level less the substrate's valence edge.", "work_of_separation_J_per_m2": "The energy to part the interface into two relaxed slabs, with the film still strained.", "shortest_distance_across_A": "The shortest distance between an atom of the substrate and one of the film.", "interface_dipole_eV": "How far joining raises the film's levels against the substrate's, from where a common vacuum level puts them."}, "search": ["the learned potential PET-MAD, with D3's dispersion, relaxed 32 placings, and has a work of separation of 0.41 J/m² for this one", "SrGa₄O₇ ends, before relaxing and in one cell of its face, in O₂, O at 0.5 Å, SrGa₂O at 1.0 Å, Ga₂ at 1.2 Å", "NbTe₄ ends, before relaxing and in one cell of its face, in Te₂, Te₂ at 1.3 Å, Nb₂ at 2.2 Å"], "other_endings": [], "bonding": "shortest distance across 2.01 Å (Te–O, the film's atom first); contacts within 1.17 times their covalent radii and 0.7 Å of both atoms' shortest: Te–O 2.4 per nm² at 2.01–2.24 Å, Te–Ga 3.2 per nm² at 2.68–2.81 Å, Te–Sr 0.8 per nm² at 3.27 Å", "structure": {"cell_A": [[-5.205, 7.603, 0.0], [-11.106, -7.603, 0.0], [0.0, 0.0, 46.08]], "symbols": "O O O Ga Ga Sr O Ga Ga O O O O O O Ga Ga Sr O Ga Ga O O O O O O Ga Ga Sr O Ga Ga O O O O O O Ga Ga Sr O Ga Ga O O O O O O Ga Ga Sr O Ga Ga O O O O O O Ga Ga Sr O Ga Ga O O O O O O Ga Ga Sr O Ga Ga O O O O O O Ga Ga Sr O Ga Ga O O O O O O Ga Ga Sr O Ga Ga O O O O O O Ga Ga Sr O Ga Ga O O O O O O Ga Ga Sr O Ga Ga O O O O O O Ga Ga Sr O Ga Ga O O O O O O Ga Ga Sr O Ga Ga O O O O O O Ga Ga Sr O Ga Ga O O O Te Te Te Te Nb Nb Te Te Te Te Te Te Te Te Nb Nb Te Te Te Te Te Te Te Te Nb Nb Te Te Te Te Te Te Te Te Nb Nb Te Te Te Te Te Te Te Te Nb Nb Te Te Te Te Te Te Te Te Nb Nb Te Te Te Te", "substrate_atoms": 168, "positions_from_the_learned_potential_A": [[-13.19, -4.37, 6.74], [-7.63, 1.13, 6.52], [-14.92, -1.84, 6.83], [-6.71, 2.21, 7.5], [-10.42, -2.1, 7.92], [-2.93, 1.29, 7.36], [-9.66, -0.72, 7.11], [-4.88, 7.07, 7.27], [-13.77, -2.96, 7.61], [-9.63, -3.7, 7.98], [-12.21, -1.94, 8.26], [-5.35, 1.52, 8.53], [-3.29, 4.15, 9.33], [-15.79, -0.24, 9.24], [-1.96, 1.44, 9.62], [-6.05, 0.48, 9.9], [-12.02, -1.86, 10.12], [-5.52, 3.82, 10.19], [-10.13, -1.61, 9.9], [-9.21, 0.0, 10.19], [-2.4, 3.01, 10.43], [-13.04, -0.57, 10.81], [-12.1, -3.48, 11.04], [-6.46, 1.71, 11.22], [-3.5, 2.66, 11.85], [-0.72, 0.22, 12.05], [-5.15, 4.93, 12.33], [-7.55, 1.4, 12.64], [-11.84, -3.2, 12.88], [-4.31, 0.54, 12.91], [-11.03, -1.56, 12.91], [-9.21, -1.4, 12.95], [-3.94, 3.87, 13.18], [-11.05, -4.69, 13.5], [-13.47, -2.92, 13.78], [-6.58, 0.55, 13.97], [-4.63, 2.94, 14.6], [-8.85, -1.19, 14.79], [-3.11, 0.58, 15.08], [-15.43, -0.38, 15.39], [-13.11, -2.72, 15.62], [-6.9, 2.95, 15.66], [-11.29, -2.55, 15.66], [-10.47, -0.91, 15.7], [-3.66, 2.09, 15.93], [-14.22, -1.44, 16.24], [-2.33, 3.27, 16.52], [-7.71, 0.84, 16.72], [-4.78, 1.78, 17.35], [-10.15, -0.65, 17.54], [-6.43, 4.06, 17.82], [-0.67, 0.53, 18.13], [-13.12, -4.07, 18.37], [-13.74, -0.34, 18.41], [-12.3, -2.44, 18.41], [-10.48, -2.27, 18.44], [-5.22, 3.0, 18.68], [-12.33, -5.57, 18.99], [-3.64, 3.81, 19.27], [-16.01, -0.32, 19.46], [-5.9, 2.07, 20.11], [-10.16, -2.05, 20.3], [-12.61, -0.3, 20.72], [-5.62, 6.37, 20.86], [-3.26, 3.97, 21.08], [-11.21, -5.51, 21.25], [-12.56, -3.43, 21.08], [-11.78, -1.82, 21.25], [-4.96, 1.23, 21.48], [-4.39, 5.27, 21.59], [-3.48, 2.29, 21.87], [-9.01, -0.07, 22.15], [-6.08, 0.84, 22.91], [-11.38, -1.62, 23.11], [-11.01, -4.53, 23.8], [-10.17, -0.29, 23.5], [-3.36, 2.67, 23.74], [-15.09, -1.3, 23.64], [-13.61, -3.3, 23.77], [-11.9, -3.02, 24.34], [-6.43, 2.2, 24.17], [-2.84, 1.12, 24.47], [-5.06, 3.38, 23.99], [-9.16, -0.63, 25.02], [-10.24, 3.23, 6.74], [-10.58, -6.47, 6.52], [-6.77, -1.84, 6.83], [-9.66, -5.4, 7.5], [-7.47, 5.5, 7.92], [-11.09, 1.29, 7.36], [-1.51, -0.72, 7.11], [-7.83, -0.53, 7.27], [-5.62, -2.96, 7.61], [-6.68, 3.9, 7.98], [-4.06, -1.94, 8.26], [-13.51, 1.52, 8.53], [-6.24, -3.46, 9.33], [-7.64, -0.24, 9.24], [-10.12, 1.44, 9.62], [-14.21, 0.48, 9.9], [-3.87, -1.86, 10.12], [-8.47, -3.78, 10.19], [-7.18, 6.0, 9.9], [-1.06, 0.0, 10.19], [-10.56, 3.01, 10.43], [-4.88, -0.57, 10.81], [-9.15, 4.13, 11.04], [-9.41, -5.89, 11.22], [-11.66, 2.66, 11.85], [-8.88, 0.22, 12.05], [-8.1, -2.67, 12.33], [-10.5, -6.2, 12.64], [-8.89, 4.4, 12.88], [-12.47, 0.54, 12.91], [-2.87, -1.56, 12.91], [-6.26, 6.21, 12.95], [-6.89, -3.73, 13.18], [-8.1, 2.91, 13.5], [-5.31, -2.92, 13.78], [-14.73, 0.55, 13.97], [-7.58, -4.66, 14.6], [-5.9, 6.41, 14.79], [-11.27, 0.58, 15.08], [-7.27, -0.38, 15.39], [-4.95, -2.72, 15.62], [-9.85, -4.65, 15.66], [-8.34, 5.06, 15.66], [-2.32, -0.91, 15.7], [-11.81, 2.09, 15.93], [-6.06, -1.44, 16.24], [-10.49, 3.27, 16.52], [-10.66, -6.77, 16.72], [-12.93, 1.78, 17.35], [-2.0, -0.65, 17.54], [-9.38, -3.55, 17.82], [-8.83, 0.53, 18.13], [-10.17, 3.53, 18.37], [-5.59, -0.34, 18.41], [-4.15, -2.44, 18.41], [-7.53, 5.33, 18.44], [-8.17, -4.6, 18.68], [-9.38, 2.04, 18.99], [-6.59, -3.79, 19.27], [-7.85, -0.32, 19.46], [-8.87, -5.49, 20.11], [-7.19, 5.57, 20.27], [-4.48, -0.3, 20.61], [-8.56, -1.29, 20.83], [-6.22, -3.58, 21.1], [-8.15, 1.99, 21.11], [-9.59, 4.26, 21.42], [-3.54, -1.67, 21.21], [-13.12, 1.28, 21.45], [-7.31, -2.28, 21.7], [-11.74, 2.44, 22.01], [-0.81, -0.1, 22.28], [-14.33, 1.1, 22.84], [-3.09, -1.6, 23.04], [-8.0, 2.82, 23.41], [-1.93, -0.25, 23.77], [-11.65, 2.85, 23.89], [-7.03, -1.33, 23.92], [-5.45, -3.23, 24.06], [-8.95, 4.32, 23.48], [-9.4, -5.22, 24.15], [-10.88, 1.23, 24.32], [-8.04, -4.07, 24.4], [-5.95, 6.7, 25.08], [-7.22, 2.73, 39.55], [-10.64, 1.78, 39.56], [-8.66, 4.84, 38.58], [-9.2, -0.33, 38.56], [-11.71, 0.36, 37.31], [-8.94, 2.26, 37.31], [-6.28, 1.36, 36.61], [-11.59, 3.15, 36.62], [-8.03, 3.91, 35.12], [-9.85, 0.61, 35.11], [-4.46, -1.32, 35.05], [-8.23, -1.76, 35.05], [-6.18, 1.2, 33.69], [-6.5, -4.29, 33.69], [-9.12, -3.45, 32.83], [-6.34, -1.55, 32.83], [-3.72, -2.39, 31.98], [-8.95, -0.71, 31.98], [-5.45, 0.11, 30.64], [-7.23, -3.23, 30.65], [-7.01, 2.57, 30.37], [-10.76, 1.97, 30.33], [-3.61, -2.41, 28.98], [-9.15, -0.38, 28.86], [-11.96, 0.22, 28.17], [-8.69, 2.47, 28.14], [-6.36, 1.42, 26.79], [-11.47, 3.02, 27.3], [-8.22, 4.47, 26.26], [-9.99, 0.76, 26.26], [-12.77, -1.07, 39.55], [-5.09, 5.58, 39.56], [-14.22, 1.04, 38.58], [-3.65, 3.47, 38.56], [-6.16, 4.16, 37.31], [-14.49, -1.54, 37.31], [-11.84, -2.44, 36.61], [-6.04, 6.96, 36.62], [-13.58, 0.11, 35.12], [-4.29, 4.41, 35.11], [-10.01, -5.13, 35.05], [-2.68, 2.04, 35.05], [-11.73, -2.6, 33.69], [-0.95, -0.49, 33.69], [-3.56, 0.35, 32.83], [-11.89, -5.35, 32.83], [-9.28, -6.19, 31.98], [-3.4, 3.09, 31.98], [-10.99, -3.67, 30.65], [-1.74, 0.68, 30.64], [-12.71, -1.32, 30.38], [-5.27, 5.87, 30.3], [-9.26, -6.31, 28.99], [-3.5, 3.27, 28.91], [-6.11, 4.23, 28.15], [-14.55, -1.54, 28.14], [-11.85, -2.48, 27.01], [-6.03, 6.93, 27.1], [-13.84, 0.43, 26.08], [-4.1, 4.05, 26.3]], "relaxed_positions_A": [[-13.19, -4.37, 6.74], [-7.63, 1.13, 6.52], [-14.92, -1.84, 6.83], [-6.71, 2.21, 7.5], [-10.42, -2.1, 7.92], [-2.93, 1.29, 7.36], [-9.66, -0.72, 7.11], [-4.88, 7.07, 7.27], [-13.77, -2.96, 7.61], [-9.63, -3.7, 7.98], [-12.21, -1.94, 8.26], [-5.35, 1.52, 8.53], [-3.29, 4.15, 9.33], [-15.79, -0.24, 9.24], [-1.96, 1.44, 9.62], [-6.05, 0.48, 9.9], [-12.02, -1.86, 10.12], [-5.52, 3.82, 10.19], [-10.13, -1.61, 9.9], [-9.21, 0.0, 10.19], [-2.4, 3.01, 10.43], [-13.04, -0.57, 10.81], [-12.1, -3.48, 11.04], [-6.46, 1.71, 11.22], [-3.5, 2.66, 11.85], [-0.72, 0.22, 12.05], [-5.15, 4.93, 12.33], [-7.55, 1.4, 12.64], [-11.84, -3.2, 12.88], [-4.31, 0.54, 12.91], [-11.03, -1.56, 12.91], [-9.21, -1.4, 12.95], [-3.94, 3.87, 13.18], [-11.05, -4.69, 13.5], [-13.47, -2.92, 13.78], [-6.58, 0.55, 13.97], [-4.63, 2.94, 14.6], [-8.85, -1.19, 14.79], [-3.11, 0.58, 15.08], [-15.43, -0.38, 15.39], [-13.11, -2.72, 15.62], [-6.9, 2.95, 15.66], [-11.29, -2.55, 15.66], [-10.47, -0.91, 15.7], [-3.66, 2.09, 15.93], [-14.22, -1.44, 16.24], [-2.33, 3.27, 16.52], [-7.71, 0.84, 16.72], [-4.78, 1.78, 17.35], [-10.15, -0.65, 17.54], [-6.43, 4.06, 17.82], [-0.67, 0.53, 18.13], [-13.12, -4.07, 18.37], [-13.74, -0.34, 18.41], [-12.3, -2.44, 18.41], [-10.48, -2.27, 18.44], [-5.22, 3.0, 18.68], [-12.33, -5.57, 18.99], [-3.64, 3.81, 19.27], [-16.01, -0.32, 19.46], [-5.89, 2.04, 20.1], [-10.15, -2.08, 20.29], [-12.6, -0.32, 20.7], [-5.6, 6.35, 20.87], [-3.25, 3.95, 21.08], [-11.2, -5.52, 21.27], [-12.55, -3.46, 21.06], [-11.77, -1.84, 21.24], [-4.95, 1.19, 21.48], [-4.34, 5.29, 21.59], [-3.46, 2.27, 21.85], [-9.04, -0.07, 22.11], [-6.06, 0.82, 22.91], [-11.38, -1.65, 23.09], [-10.99, -4.54, 23.79], [-10.2, -0.29, 23.46], [-3.37, 2.66, 23.72], [-15.06, -1.29, 23.66], [-13.59, -3.32, 23.76], [-11.88, -3.03, 24.33], [-6.41, 2.19, 24.17], [-2.85, 1.11, 24.45], [-5.06, 3.37, 23.93], [-9.17, -0.64, 24.97], [-10.24, 3.23, 6.74], [-10.58, -6.47, 6.52], [-6.77, -1.84, 6.83], [-9.66, -5.4, 7.5], [-7.47, 5.5, 7.92], [-11.09, 1.29, 7.36], [-1.51, -0.72, 7.11], [-7.83, -0.53, 7.27], [-5.62, -2.96, 7.61], [-6.68, 3.9, 7.98], [-4.06, -1.94, 8.26], [-13.51, 1.52, 8.53], [-6.24, -3.46, 9.33], [-7.64, -0.24, 9.24], [-10.12, 1.44, 9.62], [-14.21, 0.48, 9.9], [-3.87, -1.86, 10.12], [-8.47, -3.78, 10.19], [-7.18, 6.0, 9.9], [-1.06, 0.0, 10.19], [-10.56, 3.01, 10.43], [-4.88, -0.57, 10.81], [-9.15, 4.13, 11.04], [-9.41, -5.89, 11.22], [-11.66, 2.66, 11.85], [-8.88, 0.22, 12.05], [-8.1, -2.67, 12.33], [-10.5, -6.2, 12.64], [-8.89, 4.4, 12.88], [-12.47, 0.54, 12.91], [-2.87, -1.56, 12.91], [-6.26, 6.21, 12.95], [-6.89, -3.73, 13.18], [-8.1, 2.91, 13.5], [-5.31, -2.92, 13.78], [-14.73, 0.55, 13.97], [-7.58, -4.66, 14.6], [-5.9, 6.41, 14.79], [-11.27, 0.58, 15.08], [-7.27, -0.38, 15.39], [-4.95, -2.72, 15.62], [-9.85, -4.65, 15.66], [-8.34, 5.06, 15.66], [-2.32, -0.91, 15.7], [-11.81, 2.09, 15.93], [-6.06, -1.44, 16.24], [-10.49, 3.27, 16.52], [-10.66, -6.77, 16.72], [-12.93, 1.78, 17.35], [-2.0, -0.65, 17.54], [-9.38, -3.55, 17.82], [-8.83, 0.53, 18.13], [-10.17, 3.53, 18.37], [-5.59, -0.34, 18.41], [-4.15, -2.44, 18.41], [-7.53, 5.33, 18.44], [-8.17, -4.6, 18.68], [-9.38, 2.04, 18.99], [-6.59, -3.79, 19.27], [-7.85, -0.32, 19.46], [-8.89, -5.54, 20.07], [-7.18, 5.56, 20.27], [-4.46, -0.35, 20.63], [-8.55, -1.3, 20.83], [-6.18, -3.56, 21.09], [-8.16, 2.01, 21.13], [-9.57, 4.21, 21.3], [-3.54, -1.75, 21.24], [-13.12, 1.26, 21.42], [-7.3, -2.28, 21.69], [-11.75, 2.43, 21.94], [-0.78, -0.12, 22.31], [-14.33, 1.11, 22.81], [-3.03, -1.65, 23.06], [-8.0, 2.77, 23.44], [-1.92, -0.25, 23.78], [-11.63, 2.84, 23.8], [-7.03, -1.36, 23.92], [-5.43, -3.24, 23.95], [-8.84, 4.33, 23.74], [-9.37, -5.22, 24.15], [-11.0, 1.18, 24.25], [-8.01, -4.06, 24.34], [-5.93, 6.76, 25.12], [-7.18, 2.82, 39.61], [-10.61, 1.87, 39.61], [-8.63, 4.93, 38.63], [-9.17, -0.24, 38.62], [-11.67, 0.45, 37.37], [-8.9, 2.35, 37.37], [-6.25, 1.45, 36.67], [-11.55, 3.24, 36.68], [-7.99, 4.0, 35.18], [-9.81, 0.7, 35.17], [-4.42, -1.24, 35.11], [-8.19, -1.67, 35.1], [-6.14, 1.29, 33.75], [-6.46, -4.2, 33.75], [-9.08, -3.36, 32.89], [-6.31, -1.46, 32.89], [-3.69, -2.3, 32.04], [-8.92, -0.62, 32.04], [-5.43, 0.26, 30.72], [-7.19, -3.14, 30.71], [-7.01, 2.72, 30.44], [-10.72, 2.02, 30.33], [-3.59, -2.27, 29.14], [-9.11, -0.21, 28.83], [-11.93, 0.33, 28.16], [-8.69, 2.64, 28.21], [-6.37, 1.61, 26.89], [-11.42, 3.08, 27.33], [-8.26, 4.68, 26.32], [-9.95, 0.84, 26.2], [-12.73, -0.98, 39.61], [-5.06, 5.67, 39.61], [-14.18, 1.13, 38.63], [-3.61, 3.56, 38.62], [-6.12, 4.25, 37.37], [-14.45, -1.45, 37.37], [-11.8, -2.35, 36.67], [-6.0, 7.04, 36.68], [-13.55, 0.2, 35.18], [-4.26, 4.5, 35.17], [-9.97, -5.04, 35.11], [-2.64, 2.13, 35.1], [-11.69, -2.52, 33.75], [-0.91, -0.4, 33.75], [-3.53, 0.44, 32.89], [-11.86, -5.26, 32.89], [-9.24, -6.1, 32.04], [-3.37, 3.18, 32.04], [-10.97, -3.57, 30.7], [-1.68, 0.74, 30.72], [-12.65, -1.21, 30.41], [-5.2, 5.95, 30.4], [-9.22, -6.24, 29.05], [-3.49, 3.37, 28.97], [-6.11, 4.37, 28.23], [-14.52, -1.45, 28.19], [-11.85, -2.37, 27.02], [-5.98, 7.03, 27.12], [-13.84, 0.51, 26.11], [-4.1, 4.18, 26.32]], "largest_force_eV_per_A": 0.067}, "notes_on_the_results": {"warnings": ["Alone, the slab of SrGa₄O₇ has states deep in its gap, as a face that isn't fully reconstructed does. Its bare levels, the dipole and the work may therefore be far from a real surface's, and so may the line-up where the crystals hardly bond."]}, "run_times": ["structure search with the learned potential PET-MAD and D3 (228 atoms): 527 s on 16 vCPUs (AMD EPYC).", "r²SCAN+rVV10 potentials and edges of a bulk crystal in our DFT code (24 atoms): 7 s on 16 vCPUs (AMD EPYC).", "HSE06 band edges of a bulk crystal in our DFT code (24 atoms): 18 s on 60 vCPUs (AMD EPYC).", "r²SCAN+rVV10 relaxation of a slab in our DFT code, 3 runs (60 to 228 atoms): 72 to 2,520 s each on 16 vCPUs (Intel Xeon).", "r²SCAN+rVV10 single point of a slab in our DFT code, 2 runs (168 to 228 atoms): 175 to 554 s each on 60 vCPUs (AMD EPYC, Intel Xeon).", "r²SCAN+rVV10 single point of a slab in our DFT code (60 atoms): 165 s on 16 vCPUs (Intel Xeon)."]}